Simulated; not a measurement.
{"material": "I4/mmm Bi₂O₂Te(101) on Cmcm CaSO₄(100)", "family": "junctions of semiconductors and insulators", "design": {"substrate": "CaSO4", "film": "Bi2O2Te", "fit": 1}, "method": "One abrupt interface between two stoichiometric slabs in vacuum, at 0 K, with the film strained to the substrate. Indices are on the axes of each space group's standard setting. Each crystal was relaxed beforehand in r²SCAN+rVV10 in VASP. The learned potential PET-MAD ranked its faces and endings, and with D3 chose the arrangement, and but for magnetic metals and some other magnets set the film's thinning and inner displacements and each slab's far face, which DFT holds as they are. r²SCAN+rVV10 in our DFT code (PAW, 480 eV, dipole correction) relaxed up to 6 Å on each side of the interface, and the same atoms of each slab alone, for up to three pairs of endings. The values are those of the pair with the highest work of separation less the cost of its two cuts, which is the potential's less what the bare slabs gain in DFT. Band edges are those of the unstrained bulk crystals in HSE06, plus any spin–orbit shift, lined up by the atoms' potentials in each slab's middle, and followed to the interface along any field there. The spin–orbit shifts of Bi₂O₂Te are HSE06's own, on that build. They're how far the whole zone's edges move, against the mean potential, when the coupling is turned on.", "check_against_measurements": {"summary": "The valence offsets were compared with published measurements on 103 pairs, whatever face was measured, and the conduction offsets on 40, many of them derived from measured gaps. They were 0.91 and 0.93 eV off (root mean square). Half of the valence offsets were within 0.38 eV, but 19 missed by over 1 eV, and the worst by 3.9 eV. Sorted afterwards, those with a face that is said to be made neutral by a partly filled plane, or with a warning of a field, did no better than predicting no change, and those with a gap of over 6 eV were about 1.2 eV off. The work and the dipole are unchecked. About a fifth of the library was added after this comparison: most of its magnets, ordered alloys and semimetals, every crystal of over 24 atoms, and those with Pr, Nd or a noble gas.", "properties": {"valence offset": {"bar": "missed, with a mean error in a change of 0.92 eV, against a bar of 0.35 and 1.76 for predicting no change", "least_change_taken_as_resolved": "0.95 eV"}, "conduction offset": {"bar": "missed, with a mean error in a change of 0.70 eV, against a bar of 0.35 and 1.42 for predicting no change", "least_change_taken_as_resolved": "0.95 eV"}}}, "known_limit": "Our DFT code often warns that a k-mesh, which is shifted off Γ, lacks the crystal's symmetry. For 107 bulk crystals with that warning, the HSE06 gaps were within 0.1 eV of VASP's. Its effect on the slabs is untested.", "warnings": ["Nothing tests how far the two crystals would react in time, or whether this interface could be grown. Other faces, endings or oxygen contents can give very different values."], "caution": "Some of these results are doubtful; see the notes after them.", "substrate": {"formula": "CaSO4", "space_group": "Cmcm", "lattice_lengths_A": [6.945, 6.18, 6.971], "face": "(100)", "cells_in_the_ending": 1, "outer_planes_before_relaxing": "O₂, Ca₂S₂O₄ at 1.2 Å, O₂ at 2.4 Å", "on_the_relaxed_bare_face": "each element's outermost atom lies at a depth of 0.0 Å for O, 1.1 Å for S and 1.2 Å for Ca", "hse06_gap_eV": 8.22, "r2scan_rvv10_gap_without_spin_orbit_coupling_eV": 6.95, "spin_orbit_coupling_included": false, "bare_ionisation_energy_eV": 8.86, "bare_electron_affinity_eV": 0.65}, "film": {"formula": "Bi2O2Te", "space_group": "I4/mmm", "lattice_lengths_A": [3.98, 3.98, 12.696], "face": "(101)", "cells_in_the_ending": 1, "outer_planes_before_relaxing": "Bi, O at 0.4 Å, Te at 1.3 Å, O at 2.3 Å", "on_the_relaxed_bare_face": "each element's outermost atom lies at a depth of 0.0 Å for Bi, 0.3 Å for O and 0.9 Å for Te", "note": "The lattice lengths are the unstrained crystal's, and the bare levels the strained film's.", "hse06_gap_eV": 0.1, "r2scan_rvv10_gap_without_spin_orbit_coupling_eV": 0.18, "spin_orbit_coupling_included": true, "bare_ionisation_energy_eV": 4.27, "bare_electron_affinity_eV": 4.18}, "fit": "3 cells of Bi₂O₂Te(101) on 2 of CaSO₄(100), with [13-1] along [011], in 86.2 Å² and 234 atoms; the film is strained by +4.8% and +3.5% in the plane and −2.8% along its normal", "values": {"valence_offset_eV": 4.46, "conduction_offset_eV": -3.66, "work_of_separation_J_per_m2": 0.27, "shortest_distance_across_A": 2.96, "interface_dipole_eV": -0.13, "alignment": "straddling (type I), with the lower conduction edge in Bi₂O₂Te and the higher valence edge in Bi₂O₂Te"}, "standard_errors": {}, "definitions": {"valence_offset_eV": "The film's valence edge less the substrate's.", "conduction_offset_eV": "The film's conduction edge less the substrate's.", "work_of_separation_J_per_m2": "The energy to part the interface into two relaxed slabs, with the film still strained.", "shortest_distance_across_A": "The shortest distance between an atom of the substrate and one of the film.", "interface_dipole_eV": "How far joining raises the film's levels against the substrate's, from where a common vacuum level puts them."}, "search": ["the learned potential PET-MAD, with D3's dispersion, relaxed 32 placings, and has a work of separation of 0.36 J/m² for this one", "CaSO₄ ends, before relaxing and in one cell of its face, in O₂, Ca₂S₂O₄ at 1.2 Å, O₂ at 2.4 Å", "Bi₂O₂Te ends, before relaxing and in one cell of its face, in Bi, O at 0.4 Å, Te at 1.3 Å, O at 2.3 Å"], "other_endings": [], "bonding": "shortest distance across 2.96 Å (O–O, the film's atom first); contacts within 1.17 times their covalent radii and 0.7 Å of both atoms' shortest: none", "structure": {"cell_A": [[6.18, 6.971, 0.0], [-6.18, 6.971, 0.0], [0.0, 0.0, 56.0]], "symbols": "O O Ca Ca S S O O O O O O O O Ca Ca S S O O O O O O O O Ca Ca S S O O O O O O O O Ca Ca S S O O O O O O O O Ca Ca S S O O O O O O O O Ca Ca S S O O O O O O O O Ca Ca S S O O O O O O O O Ca Ca S S O O O O O O O O Ca Ca S S O O O O O O O O Ca Ca S S O O O O O O O O Ca Ca S S O O O O O O O O Ca Ca S S O O O O O O Bi O Te O Bi Bi O Te O Bi Bi O Te O Bi Bi O Te O Bi Bi O Te O Bi Bi O Te O Bi Bi O Te O Bi Bi O Te O Bi Bi O Te O Bi Bi O Te O Bi Bi O Te O Bi Bi O Te O Bi Bi O Te O Bi Bi O Te O Bi Bi O Te O Bi Bi O Te O Bi Bi O Te O Bi Bi O Te O Bi", "substrate_atoms": 144, "positions_from_the_learned_potential_A": [[0.05, 12.2, 6.75], [-0.05, 1.75, 6.74], [-2.11, 8.72, 7.99], [2.11, 5.23, 7.99], [0.93, 1.75, 7.81], [-0.93, 12.2, 7.82], [-1.85, 11.03, 7.76], [1.85, 2.92, 7.76], [-4.33, 7.55, 7.75], [4.33, 6.4, 7.76], [0.19, 1.74, 9.11], [-0.18, 12.2, 9.11], [3.03, 5.23, 10.2], [-3.03, 8.71, 10.2], [0.92, 1.74, 11.37], [-0.92, 12.2, 11.37], [-2.15, 8.71, 11.39], [2.15, 5.23, 11.39], [1.27, 4.05, 11.38], [-1.27, 9.9, 11.38], [-1.27, 7.53, 11.38], [1.27, 6.41, 11.38], [-3.02, 8.71, 12.58], [3.02, 5.23, 12.58], [-0.07, 12.2, 13.68], [0.07, 1.74, 13.68], [-2.17, 8.71, 14.87], [2.17, 5.23, 14.87], [0.94, 1.74, 14.87], [-0.94, 12.2, 14.87], [-1.82, 11.02, 14.87], [1.82, 2.92, 14.87], [-4.36, 7.53, 14.87], [4.36, 6.41, 14.87], [0.07, 1.74, 16.05], [-0.07, 12.2, 16.05], [3.02, 5.23, 17.15], [-3.02, 8.71, 17.15], [0.92, 1.74, 18.34], [-0.92, 12.2, 18.34], [-2.15, 8.71, 18.34], [2.15, 5.23, 18.34], [1.27, 4.05, 18.34], [-1.27, 9.89, 18.34], [-1.27, 7.53, 18.34], [1.27, 6.41, 18.34], [-3.02, 8.71, 19.53], [3.02, 5.23, 19.53], [-0.07, 12.2, 20.62], [0.07, 1.74, 20.62], [-2.18, 8.72, 21.78], [2.18, 5.23, 21.78], [0.93, 1.74, 21.82], [-0.93, 12.2, 21.82], [-1.81, 11.02, 21.85], [1.81, 2.93, 21.85], [-4.37, 7.53, 21.84], [4.37, 6.41, 21.84], [0.04, 1.73, 23.01], [-0.04, 12.2, 23.01], [2.88, 5.27, 24.12], [-2.88, 8.69, 24.1], [0.95, 1.77, 25.18], [-0.98, 12.17, 25.18], [-2.17, 8.7, 25.4], [2.14, 5.25, 25.41], [1.23, 4.08, 25.48], [-1.26, 9.88, 25.49], [-1.25, 7.53, 25.52], [1.23, 6.42, 25.53], [-3.2, 8.7, 26.45], [3.15, 5.24, 26.47], [0.05, 5.23, 6.75], [-0.05, 8.72, 6.74], [4.07, 8.72, 7.99], [-4.07, 5.23, 7.99], [0.93, 8.72, 7.81], [-0.93, 5.23, 7.82], [-1.85, 4.06, 7.76], [1.85, 9.89, 7.76], [1.85, 7.55, 7.75], [-1.85, 6.4, 7.76], [0.19, 8.72, 9.11], [-0.18, 5.23, 9.11], [-3.15, 5.23, 10.2], [3.15, 8.71, 10.2], [0.92, 8.71, 11.37], [-0.92, 5.23, 11.37], [4.03, 8.71, 11.39], [-4.03, 5.23, 11.39], [1.27, 11.02, 11.38], [-1.27, 2.93, 11.38], [4.91, 7.53, 11.38], [-4.91, 6.41, 11.38], [3.16, 8.71, 12.58], [-3.16, 5.23, 12.58], [-0.07, 5.23, 13.68], [0.07, 8.71, 13.68], [4.01, 8.71, 14.87], [-4.01, 5.23, 14.87], [0.94, 8.71, 14.87], [-0.94, 5.23, 14.87], [-1.82, 4.05, 14.87], [1.82, 9.89, 14.87], [1.82, 7.53, 14.87], [-1.82, 6.41, 14.87], [0.07, 8.71, 16.05], [-0.07, 5.23, 16.05], [-3.16, 5.23, 17.15], [3.16, 8.71, 17.15], [0.92, 8.71, 18.34], [-0.92, 5.23, 18.34], [4.03, 8.71, 18.34], [-4.03, 5.23, 18.34], [1.27, 11.02, 18.34], [-1.27, 2.92, 18.34], [4.91, 7.53, 18.34], [-4.91, 6.41, 18.34], [3.16, 8.71, 19.53], [-3.16, 5.23, 19.53], [-0.07, 5.23, 20.62], [0.07, 8.71, 20.62], [4.0, 8.71, 21.77], [-4.01, 5.23, 21.76], [0.93, 8.71, 21.82], [-0.93, 5.23, 21.81], [-1.81, 4.05, 21.85], [1.81, 9.9, 21.85], [1.81, 7.53, 21.84], [-1.81, 6.41, 21.84], [0.04, 8.71, 23.01], [-0.03, 5.24, 23.0], [-3.29, 5.27, 24.08], [3.27, 8.68, 24.1], [0.96, 8.73, 25.18], [-0.98, 5.23, 25.12], [4.03, 8.72, 25.37], [-4.04, 5.25, 25.35], [1.25, 11.03, 25.42], [-1.25, 2.93, 25.39], [4.94, 7.55, 25.49], [-4.97, 6.41, 25.46], [3.05, 8.75, 26.46], [-3.05, 5.27, 26.43], [-0.31, 9.89, 49.26], [1.95, 8.78, 48.98], [0.06, 5.18, 48.32], [-0.13, 9.14, 47.22], [1.86, 8.04, 46.96], [-0.34, 11.03, 45.79], [1.95, 9.76, 45.45], [-0.15, 6.51, 44.53], [-0.14, 10.26, 43.59], [1.92, 9.13, 43.19], [1.92, 5.09, 42.19], [1.92, 10.94, 41.79], [-0.15, 7.76, 40.84], [1.92, 4.54, 39.9], [1.92, 10.37, 39.5], [1.92, 6.34, 38.5], [-0.15, 5.22, 38.1], [-0.15, 9.01, 37.15], [1.92, 5.79, 36.21], [-0.14, 4.65, 35.81], [1.92, 7.58, 34.81], [-0.15, 6.47, 34.41], [-0.24, 10.38, 33.45], [1.89, 7.03, 32.57], [0.12, 5.66, 32.19], [1.91, 8.74, 31.05], [-0.17, 7.63, 30.82], [-0.36, 11.73, 29.51], [1.77, 8.03, 29.02], [-0.05, 6.85, 28.8], [-2.37, 2.92, 49.26], [-0.11, 1.81, 48.98], [4.18, 5.18, 48.32], [3.99, 9.14, 47.22], [-0.2, 1.07, 46.96], [-2.4, 4.05, 45.79], [-0.11, 2.79, 45.45], [3.97, 6.51, 44.53], [-2.2, 3.29, 43.59], [-0.14, 2.16, 43.19], [-0.14, 12.06, 42.19], [-0.15, 3.97, 41.79], [3.97, 7.76, 40.84], [-0.14, 11.51, 39.9], [-0.14, 3.4, 39.5], [-0.14, 13.31, 38.5], [3.98, 5.22, 38.1], [3.97, 9.01, 37.15], [-0.14, 12.76, 36.21], [3.98, 4.65, 35.81], [-0.14, 0.61, 34.81], [3.98, 6.47, 34.41], [-2.3, 3.42, 33.49], [5.97, 7.09, 32.55], [4.2, 5.82, 32.13], [-0.07, 1.83, 30.91], [3.93, 7.72, 30.74], [-2.43, 4.6, 29.78], [-0.27, 1.22, 28.87], [4.05, 7.08, 28.64], [1.75, 2.92, 49.26], [-2.17, 8.78, 48.98], [-4.06, 5.18, 48.32], [-4.25, 9.14, 47.22], [-2.26, 8.04, 46.96], [1.72, 4.05, 45.79], [-2.17, 9.76, 45.45], [-4.27, 6.51, 44.53], [1.92, 3.29, 43.59], [-2.2, 9.13, 43.19], [-2.2, 5.09, 42.19], [-2.21, 10.94, 41.79], [-4.27, 7.76, 40.84], [-2.2, 4.54, 39.9], [-2.2, 10.37, 39.5], [-2.2, 6.34, 38.5], [-4.27, 5.22, 38.1], [-4.27, 9.01, 37.15], [-2.2, 5.79, 36.21], [1.92, 11.62, 35.81], [-2.2, 7.58, 34.81], [-4.27, 6.47, 34.41], [1.83, 3.38, 33.54], [-2.34, 7.09, 32.57], [-4.1, 5.76, 32.18], [-2.17, 8.73, 31.06], [-4.31, 7.69, 30.7], [1.71, 4.58, 29.75], [-2.15, 7.91, 29.08], [-4.04, 6.83, 28.68]], "relaxed_positions_A": [[0.05, 12.2, 6.75], [-0.05, 1.75, 6.74], [-2.11, 8.72, 7.99], [2.11, 5.23, 7.99], [0.93, 1.75, 7.81], [-0.93, 12.2, 7.82], [-1.85, 11.03, 7.76], [1.85, 2.92, 7.76], [-4.33, 7.55, 7.75], [4.33, 6.4, 7.76], [0.19, 1.74, 9.11], [-0.18, 12.2, 9.11], [3.03, 5.23, 10.2], [-3.03, 8.71, 10.2], [0.92, 1.74, 11.37], [-0.92, 12.2, 11.37], [-2.15, 8.71, 11.39], [2.15, 5.23, 11.39], [1.27, 4.05, 11.38], [-1.27, 9.9, 11.38], [-1.27, 7.53, 11.38], [1.27, 6.41, 11.38], [-3.02, 8.71, 12.58], [3.02, 5.23, 12.58], [-0.07, 12.2, 13.68], [0.07, 1.74, 13.68], [-2.17, 8.71, 14.87], [2.17, 5.23, 14.87], [0.94, 1.74, 14.87], [-0.94, 12.2, 14.87], [-1.82, 11.02, 14.87], [1.82, 2.92, 14.87], [-4.36, 7.53, 14.87], [4.36, 6.41, 14.87], [0.07, 1.74, 16.05], [-0.07, 12.2, 16.05], [3.02, 5.23, 17.15], [-3.02, 8.71, 17.15], [0.92, 1.74, 18.34], [-0.92, 12.2, 18.34], [-2.15, 8.71, 18.34], [2.15, 5.23, 18.34], [1.27, 4.05, 18.34], [-1.27, 9.89, 18.34], [-1.27, 7.53, 18.34], [1.27, 6.41, 18.34], [-3.02, 8.71, 19.53], [3.02, 5.23, 19.53], [-0.07, 12.2, 20.62], [0.07, 1.74, 20.62], [-2.16, 8.72, 21.82], [2.17, 5.23, 21.82], [0.94, 1.74, 21.81], [-0.94, 12.2, 21.82], [-1.83, 11.02, 21.82], [1.82, 2.93, 21.82], [-4.35, 7.53, 21.81], [4.35, 6.41, 21.81], [0.06, 1.74, 23.01], [-0.06, 12.21, 23.01], [2.89, 5.28, 24.08], [-2.9, 8.7, 24.07], [0.94, 1.78, 25.25], [-0.94, 12.18, 25.31], [-2.17, 8.72, 25.37], [2.15, 5.26, 25.36], [1.23, 4.09, 25.41], [-1.25, 9.89, 25.41], [-1.25, 7.55, 25.46], [1.23, 6.43, 25.47], [-3.18, 8.75, 26.42], [3.14, 5.24, 26.43], [0.05, 5.23, 6.75], [-0.05, 8.72, 6.74], [4.07, 8.72, 7.99], [-4.07, 5.23, 7.99], [0.93, 8.72, 7.81], [-0.93, 5.23, 7.82], [-1.85, 4.06, 7.76], [1.85, 9.89, 7.76], [1.85, 7.55, 7.75], [-1.85, 6.4, 7.76], [0.19, 8.72, 9.11], [-0.18, 5.23, 9.11], [-3.15, 5.23, 10.2], [3.15, 8.71, 10.2], [0.92, 8.71, 11.37], [-0.92, 5.23, 11.37], [4.03, 8.71, 11.39], [-4.03, 5.23, 11.39], [1.27, 11.02, 11.38], [-1.27, 2.93, 11.38], [4.91, 7.53, 11.38], [-4.91, 6.41, 11.38], [3.16, 8.71, 12.58], [-3.16, 5.23, 12.58], [-0.07, 5.23, 13.68], [0.07, 8.71, 13.68], [4.01, 8.71, 14.87], [-4.01, 5.23, 14.87], [0.94, 8.71, 14.87], [-0.94, 5.23, 14.87], [-1.82, 4.05, 14.87], [1.82, 9.89, 14.87], [1.82, 7.53, 14.87], [-1.82, 6.41, 14.87], [0.07, 8.71, 16.05], [-0.07, 5.23, 16.05], [-3.16, 5.23, 17.15], [3.16, 8.71, 17.15], [0.92, 8.71, 18.34], [-0.92, 5.23, 18.34], [4.03, 8.71, 18.34], [-4.03, 5.23, 18.34], [1.27, 11.02, 18.34], [-1.27, 2.92, 18.34], [4.91, 7.53, 18.34], [-4.91, 6.41, 18.34], [3.16, 8.71, 19.53], [-3.16, 5.23, 19.53], [-0.07, 5.23, 20.62], [0.07, 8.71, 20.62], [4.02, 8.71, 21.81], [-4.02, 5.23, 21.8], [0.94, 8.71, 21.81], [-0.94, 5.23, 21.81], [-1.82, 4.05, 21.82], [1.83, 9.9, 21.82], [1.83, 7.53, 21.81], [-1.83, 6.42, 21.8], [0.07, 8.7, 23.01], [-0.06, 5.24, 23.0], [-3.26, 5.28, 24.04], [3.27, 8.68, 24.07], [0.96, 8.75, 25.26], [-0.97, 5.24, 25.2], [4.03, 8.73, 25.35], [-4.03, 5.26, 25.31], [1.26, 11.04, 25.35], [-1.24, 2.94, 25.35], [4.94, 7.56, 25.47], [-4.95, 6.42, 25.39], [3.05, 8.78, 26.44], [-3.05, 5.27, 26.4], [-0.3, 9.86, 49.27], [1.96, 8.75, 49.0], [0.07, 5.16, 48.33], [-0.12, 9.11, 47.23], [1.87, 8.01, 46.97], [-0.33, 11.0, 45.8], [1.96, 9.73, 45.46], [-0.14, 6.48, 44.54], [-0.14, 10.23, 43.61], [1.93, 9.1, 43.2], [1.93, 5.06, 42.2], [1.92, 10.91, 41.8], [-0.14, 7.73, 40.85], [1.92, 4.51, 39.92], [1.93, 10.35, 39.51], [1.93, 6.31, 38.51], [-0.14, 5.19, 38.11], [-0.14, 8.98, 37.16], [1.92, 5.76, 36.23], [-0.13, 4.62, 35.82], [1.93, 7.56, 34.82], [-0.14, 6.44, 34.42], [-0.2, 10.38, 33.43], [1.93, 7.0, 32.56], [0.11, 5.65, 32.2], [1.89, 8.76, 31.03], [-0.17, 7.65, 30.84], [-0.29, 11.7, 29.27], [1.74, 8.1, 29.0], [-0.09, 6.9, 28.8], [-2.36, 2.89, 49.27], [-0.1, 1.78, 49.0], [4.19, 5.16, 48.33], [4.0, 9.11, 47.23], [-0.19, 1.04, 46.97], [-2.39, 4.03, 45.8], [-0.1, 2.76, 45.46], [3.98, 6.48, 44.54], [-2.2, 3.26, 43.61], [-0.13, 2.13, 43.2], [-0.13, 12.03, 42.2], [-0.14, 3.94, 41.8], [3.98, 7.73, 40.85], [-0.14, 11.48, 39.92], [-0.13, 3.37, 39.51], [-0.13, 13.28, 38.51], [3.98, 5.19, 38.11], [3.98, 8.98, 37.16], [-0.14, 12.73, 36.23], [3.99, 4.62, 35.82], [-0.13, 0.58, 34.82], [3.98, 6.44, 34.42], [-2.28, 3.44, 33.48], [5.94, 7.08, 32.54], [4.12, 5.83, 32.21], [-0.1, 1.79, 30.94], [3.92, 7.7, 30.74], [-2.39, 4.63, 29.72], [-0.27, 1.18, 28.89], [4.04, 7.02, 28.67], [1.76, 2.89, 49.27], [-2.16, 8.75, 49.0], [-4.05, 5.16, 48.33], [-4.24, 9.11, 47.23], [-2.25, 8.01, 46.97], [1.73, 4.03, 45.8], [-2.16, 9.73, 45.46], [-4.26, 6.48, 44.54], [1.92, 3.26, 43.61], [-2.19, 9.1, 43.2], [-2.19, 5.06, 42.2], [-2.2, 10.91, 41.8], [-4.26, 7.73, 40.85], [-2.2, 4.51, 39.92], [-2.19, 10.35, 39.51], [-2.19, 6.31, 38.51], [-4.26, 5.19, 38.11], [-4.26, 8.98, 37.16], [-2.2, 5.76, 36.23], [1.93, 11.59, 35.82], [-2.19, 7.56, 34.82], [-4.26, 6.44, 34.42], [1.85, 3.4, 33.5], [-2.33, 7.07, 32.56], [-4.08, 5.72, 32.22], [-2.2, 8.72, 31.07], [-4.33, 7.68, 30.7], [1.74, 4.64, 29.7], [-2.17, 7.95, 29.09], [-4.1, 6.83, 28.7]], "largest_force_eV_per_A": 0.212}, "notes_on_the_results": {"warnings": ["Spin–orbit coupling may close or invert Bi₂O₂Te's gap, so its edges may be out by a few tenths of an eV.", "The comparison with measurements had no search of the whole zone, and took every spin–orbit shift from r²SCAN, so it doesn't test how the edges of Bi₂O₂Te are found here."]}, "run_times": ["structure search with the learned potential PET-MAD and D3 (234 atoms): 773 s on 16 vCPUs (AMD EPYC).", "r²SCAN+rVV10 potentials and edges of a bulk crystal in our DFT code, 2 runs (5 to 12 atoms): 5 s each on 16 vCPUs (AMD EPYC, Intel Xeon).", "HSE06 band edges of a bulk crystal in our DFT code, 2 runs (5 to 12 atoms): 6 to 8 s each on 16 vCPUs (AMD EPYC).", "r²SCAN+rVV10 relaxation of a slab in our DFT code, 3 runs (90 to 234 atoms): 66 to 2,739 s each on 16 vCPUs (AMD EPYC, Intel Xeon).", "r²SCAN+rVV10 single point of a slab in our DFT code, 3 runs (90 to 234 atoms): 30 to 157 s each on 16 vCPUs (AMD EPYC).", "HSE06 band edges of CaSO₄, at listed points and over the zone, in our DFT code (12 atoms): 12 s on 16 vCPUs (AMD EPYC).", "HSE06 band edges of Bi₂O₂Te, at listed points and over the zone, in our DFT code (5 atoms): 12 s on 16 vCPUs (AMD EPYC).", "HSE06 band edges of Bi₂O₂Te over the zone, without and with spin–orbit coupling, each started from r²SCAN, in our DFT code (5 atoms): 234 s on 16 vCPUs (Intel Xeon)."]}